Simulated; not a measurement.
{"reaction": "Ta((CH3)3CN)(N(CH3)2)3 + CH3OH → Ta((CH3)3CN)(N(CH3)2)2(CH3O) + HN(CH3)2", "what": "Protolysis in the gas: the CH3O of CH3OH takes the place of N(CH3)2 on Ta, and that leaves with its H.", "abbreviations": {"(CH3)3CN": "tert-butylimido, bound by N"}, "about": "One reaction of two uncharged molecules in the gas. The first is a precursor for atomic layer or chemical vapour deposition, a fragment of one or the product of its earlier exchanges, and the other a co-reactant, etchant, by-product or radical that it may meet. Such reactions run where doses overlap, and are only analogues of those on a surface. The reaction was listed by rule, so the same pair may react faster in another way, and its molecules may never have been made. Each is taken as a monomer, though some, such as BH3 and many of Al's, dimerise. Formulas show which atoms are joined, and no multiple bonds.", "method": {"program": "PySCF 2.15.1, in Gaussian basis sets with density fitting. Elements beyond Kr have scalar-relativistic core potentials, and lighter ones no relativity.", "search": "The learned potential OrbMol-v2 searched each molecule's shapes, conformers and spins. It sought the path from random guesses with the bonds half made, and by drawing the free molecules together, and followed each saddle down on both sides. Isomers of one complex are taken to interconvert freely.", "structures": "The lowest few forms of each molecule and the lowest path's saddles were relaxed in ωB97X-D3(BJ), in def2-TZVP with def2-SVP on C and H. So were that path's intermediates, and the reactants' complex and the deepest one where the potential binds them by over 34 kJ/mol, in one whole spin. That functional also gave the harmonic vibrations (by finite differences), the dipoles, the Mayer bond orders and the Hirshfeld charges, whose free atoms are spherical, spin-restricted Hartree–Fock ones.", "energies": "Single points on those structures in def2-TZVPD, with no counterpoise correction. ωB97M-V is the main method, and each molecule has the spin that is lowest in it. Open shells are unrestricted, and so is a singlet saddle, pair's complex or molecule with a partly filled d shell, where ωB97X-D3(BJ) finds that lower. Those states were tested for stability only in that functional, from which the others start. The d⁰ molecules of Cr, Ru and Os were tested too, unless a doubt says otherwise, but are taken as open shells only where all four functionals prefer that by 8 kJ/mol or more, since exact exchange favours it. Other singlet molecules are restricted and untested. r²SCAN has no exact exchange, and usually puts barriers too low. Spin–orbit coupling is left out, but for the levels of free O, OH and halogen atoms, which are from separate first-order PBE0 runs in our DFT code.", "thermal_terms": "Ideal gases at 1 bar, of rigid rotors with unscaled harmonic vibrations, each in one conformer. The entropy of modes under about 100 cm⁻¹ is damped by Grimme's formula. All the methods share these terms.", "rates": "Transition-state theory from the free reactants over each saddle, with Eckart's tunnelling. That is in series with their meeting, as hard spheres 5 Å across, and with the products' parting, by detailed balance with such a meeting (or for a single product, with its falling apart at kT/h). They're forward rates, in the limit of high pressure, with any complex in a steady state. An error of 10 kJ/mol changes one eightfold at 300 °C. The shared entropies' error can be tenfold too, and isn't in the spread."}, "known_errors": ["Against measurements on small molecules, ωB97M-V missed three of our five marks. Its reaction enthalpies are off by 7 kJ/mol on average (8%) in 27 cases with no transition metal, which passed, and by 20 (24%) in 14 with one, which missed. Its 16 rates of abstraction are off threefold on average, which passed. Its 12 other rates are off twentyfold, and their changes between like cases by 106%, which missed. The worst are its only two of transition metals: Ti(NMe2)4 with NH3 is ten million times too slow, for no known reason, and Fe(CO)4 with H2, which changes spin, 20,000 times too fast. Its 20 activation energies are off by 7 kJ/mol (42%), which missed. In that order CCSD(T), which lacks that Ti case, is off by 6%, 16%, elevenfold, eightfold and 21%. Four more cases have no calculated rate. Nearly all the rates are of silanes and germanes, and none is of Mo, W, Ru, Rh or Ir, nor of an exchange between centres, a silylation, an addition to an oxo or a transfer of O.", "In 47 random cases with a rate, most of them small, a separate search from other random starts gave one over ten times higher in 1 (2%), by 300,000 times, and over ten times lower in 2.", "DFT refines only the potential's lowest saddle for a stage, unless that fails. "], "molecules": {"Ta((CH3)3CN)(N(CH3)2)3": {"spin": "singlet", "reacting_bonds": ["Ta–N 2.00 Å, order 1.06"], "charges_e": ["Ta +0.67"], "dipole_D": 1.52, "symmetry_number": 3}, "CH3OH": {"spin": "singlet", "reacting_bonds": ["H–O 0.96 Å, order 0.98"], "dipole_D": 1.78, "symmetry_number": 1}, "Ta((CH3)3CN)(N(CH3)2)2(CH3O)": {"spin": "singlet", "reacting_bonds": ["Ta–O 1.92 Å, order 1.03"], "charges_e": ["Ta +0.70"], "dipole_D": 0.84, "symmetry_number": 1}, "HN(CH3)2": {"spin": "singlet", "reacting_bonds": ["H–N 1.01 Å, order 0.98"], "dipole_D": 1.07, "symmetry_number": 1}}, "reaction_enthalpy_at_298_K_kJ_mol": {"ωB97M-V": -58.1, "PW6B95-D3(BJ)": -57.1, "PBE0-D3(BJ)": -55.5, "r²SCAN-D4": -60.1, "range": "4.6 kJ/mol, 8% of their mean size", "signs": "agree"}, "of_which_zero_point_kJ_mol": 2.5, "reaction_entropy_at_298_K_J_mol_K": 21.1, "ωB97M-V_reaction_free_energy_at_1_bar_kJ_mol": {"100 °C": -65.6, "200 °C": -67.1, "300 °C": -68.4, "400 °C": -69.6}, "paths": [{"whole_spin": "singlet", "tries": 224, "path": "The lowest found. A lower one may exist.", "stages": [{"saddle_between": "the reactants' complex and the products' complex, by descents on the potential, whose saddle is like this one", "imaginary_mode_cm-1": "555i", "enthalpy_over_the_free_reactants_at_298_K_kJ_mol": {"ωB97M-V": -25.3, "PW6B95-D3(BJ)": -19.3, "PBE0-D3(BJ)": -26.7, "r²SCAN-D4": -33.4, "range": "14.1 kJ/mol, 54% of their mean size", "signs": "agree"}, "of_which_zero_point_kJ_mol": -0.1, "entropy_at_298_K_J_mol_K": -179.3, "parting": ["Ta–N 2.17 Å, order 0.69", "H–O 1.13 Å, order 0.60"], "forming": ["Ta–O 2.38 Å, order 0.34", "H–N 1.38 Å, order 0.34"], "charge_on_the_first_reactants_atoms_e": 0.04, "structure_Å": "Ta 0.00 0.00 0.00; C -0.81 0.09 -3.93; H -1.68 -0.54 -3.68; H -0.97 0.50 -4.94; H 0.08 -0.55 -3.96; C -0.64 1.22 -2.90; C -1.92 2.07 -2.84; H -1.80 2.88 -2.10; H -2.77 1.45 -2.52; H -2.15 2.51 -3.82; C 0.56 2.10 -3.31; H 1.47 1.49 -3.38; H 0.38 2.58 -4.28; H 0.73 2.88 -2.55; N -0.40 0.65 -1.60; C 2.15 -1.67 -1.48; H 1.41 -2.47 -1.33; H 3.16 -2.13 -1.48; H 1.97 -1.24 -2.49; N 2.02 -0.67 -0.44; C 2.97 0.43 -0.60; H 4.01 0.07 -0.57; H 2.82 0.96 -1.56; H 2.84 1.17 0.21; C -1.56 -2.18 1.45; H -2.52 -1.93 1.93; H -0.74 -1.98 2.16; H -1.56 -3.27 1.25; N -1.37 -1.44 0.21; C -2.42 -1.77 -0.74; H -2.39 -2.84 -1.00; H -2.29 -1.19 -1.66; H -3.42 -1.55 -0.32; C -0.73 1.46 2.53; H -0.11 2.02 3.26; H -1.77 1.82 2.63; H -0.73 0.40 2.84; N -0.25 1.61 1.17; C -0.38 2.98 0.72; H 0.20 3.67 1.37; H -1.43 3.32 0.72; H 0.01 3.09 -0.31; C 1.89 -0.35 2.91; H 1.28 -0.46 3.82; H 2.86 -0.85 3.09; H 2.07 0.73 2.75; O 1.23 -0.94 1.81; H 1.88 -1.01 0.89"}], "lowest_complexes_found": [{"what": "the products' complex", "enthalpy_over_the_free_reactants_at_298_K_kJ_mol": {"ωB97M-V": -115.6, "PW6B95-D3(BJ)": -108.4, "PBE0-D3(BJ)": -105.9, "r²SCAN-D4": -112.8, "range": "9.7 kJ/mol, 9% of their mean size", "signs": "agree"}, "entropy_at_298_K_J_mol_K": -170.8, "parting": ["Ta–N 2.40 Å, order 0.34", "H–O 2.50 Å, order 0.00"], "forming": ["Ta–O 1.99 Å, order 0.91", "H–N 1.02 Å, order 0.95"], "charge_on_the_first_reactants_atoms_e": 0.11}, {"what": "the reactants' complex", "enthalpy_over_the_free_reactants_at_298_K_kJ_mol": {"ωB97M-V": -28.1, "PW6B95-D3(BJ)": -26.7, "PBE0-D3(BJ)": -27.3, "r²SCAN-D4": -27.8, "range": "1.4 kJ/mol, 5% of their mean size", "signs": "agree"}, "entropy_at_298_K_J_mol_K": -149.4, "parting": ["Ta–N 2.02 Å, order 0.97", "H–O 0.97 Å, order 0.94"], "forming": ["Ta–O 3.76 Å, order 0.04", "H–N 2.06 Å, order 0.03"], "charge_on_the_first_reactants_atoms_e": 0.06}]}], "rates": {"°C": [100, 200, 300, 400], "log10_rate_constant_cm3_per_molecule_and_s": {"ωB97M-V": [-12.2, -12.8, -13.1, -13.3], "PW6B95-D3(BJ)": [-13.1, -13.5, -13.7, -13.8], "PBE0-D3(BJ)": [-12.1, -12.7, -13.0, -13.2], "r²SCAN-D4": [-11.1, -11.9, -12.4, -12.7], "range": [2.0, 1.6, 1.3, 1.1]}, "ωB97M-V_log10_chance_per_collision": [-2.9, -3.5, -3.8, -4.1], "ωB97M-V_limited_at_300_°C_by": "a saddle", "ωB97M-V_tunnelling_factor_at_the_highest_saddle": [1.0, 1.0, 1.0, 1.0]}, "doubts": ["Some of these results are doubtful; see the notes after them."], "notes_on_the_results": {"doubts": ["Its highest saddle lies below the free reactants in electronic energy, where transition-state theory overstates the rate. No barrier was sought on the way into the complex before it."]}, "run_times": ["search over shapes, conformers and spins, with the learned potential OrbMol-v2, 2 runs (38 to 42 atoms): 234 to 248 s each on 16 vCPUs (AMD EPYC).", "ωB97X-D3(BJ) relaxations and vibrations, and single points in four functionals, in PySCF (42 atoms): 6,239 s on 32 vCPUs (AMD EPYC).", "search over shapes, conformers and spins, with the learned potential OrbMol-v2, 2 runs (6 to 10 atoms): 12 to 25 s each on 4 vCPUs (AMD EPYC).", "ωB97X-D3(BJ) relaxations and vibrations, and single points in four functionals, in PySCF, 2 runs (6 to 10 atoms): 31 to 95 s each on 4 vCPUs (AMD EPYC).", "ωB97X-D3(BJ) relaxations and vibrations, and single points in four functionals, in PySCF (38 atoms): 7,485 s on 16 vCPUs (AMD EPYC).", "search for a reaction's path, with the learned potential OrbMol-v2 (48 atoms): 2,663 s on 16 vCPUs (Intel Xeon).", "ωB97X-D3(BJ) saddle search and vibrations, and single points in four functionals, in PySCF (48 atoms): 12,012 s on 32 vCPUs (AMD EPYC).", "ωB97X-D3(BJ) relaxation of a complex, its vibrations, and single points in four functionals, in PySCF, 2 runs (48 atoms): 12,814 to 13,009 s each on 32 vCPUs (AMD EPYC).", "search for a reaction's path, with the learned potential OrbMol-v2 (48 atoms): 1,853 s on 32 vCPUs (Intel Xeon)."]}